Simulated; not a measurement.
{"material": "R-3m Sr₃P₂O₈(01-12) on I-42d CuAlS₂(110)", "family": "junctions of semiconductors and insulators", "design": {"substrate": "CuAlS2", "film": "Sr3P2O8", "fit": 1}, "method": "One abrupt interface between two stoichiometric slabs in vacuum, at 0 K, with the film strained to the substrate. Indices are on the axes of each space group's standard setting. Each crystal was relaxed beforehand in r²SCAN+rVV10 in VASP. The learned potential PET-MAD ranked its faces and endings, and with D3 chose the arrangement, and but for magnetic metals and some other magnets set the film's thinning and inner displacements and each slab's far face, which DFT holds as they are. r²SCAN+rVV10 in our DFT code (PAW, 480 eV, dipole correction) relaxed up to 6 Å on each side of the interface, and the same atoms of each slab alone, for up to three pairs of endings. The values are those of the pair with the highest work of separation less the cost of its two cuts, which is the potential's less what the bare slabs gain in DFT. Band edges are those of the unstrained bulk crystals in HSE06, plus any spin–orbit shift from r²SCAN in VASP, lined up by the atoms' potentials in each slab's middle, and followed to the interface along any field there.", "check_against_measurements": {"summary": "The valence offsets were compared with published measurements on 103 pairs, whatever face was measured, and the conduction offsets on 40, many of them derived from measured gaps. They were 0.91 and 0.93 eV off (root mean square). Half of the valence offsets were within 0.38 eV, but 19 missed by over 1 eV, and the worst by 3.9 eV. Sorted afterwards, those with a face that is said to be made neutral by a partly filled plane, or with a warning of a field, did no better than predicting no change, and those with a gap of over 6 eV were about 1.2 eV off. The work and the dipole are unchecked. About a fifth of the library was added after this comparison: most of its magnets, ordered alloys and semimetals, every crystal of over 24 atoms, and those with Pr, Nd or a noble gas.", "properties": {"valence offset": {"bar": "missed, with a mean error in a change of 0.92 eV, against a bar of 0.35 and 1.76 for predicting no change", "least_change_taken_as_resolved": "0.95 eV"}, "conduction offset": {"bar": "missed, with a mean error in a change of 0.70 eV, against a bar of 0.35 and 1.42 for predicting no change", "least_change_taken_as_resolved": "0.95 eV"}}}, "known_limit": "Our DFT code often warns that a k-mesh, which is shifted off Γ, lacks the crystal's symmetry. For 107 bulk crystals with that warning, the HSE06 gaps were within 0.1 eV of VASP's. Its effect on the slabs is untested.", "warnings": ["Nothing tests how far the two crystals would react in time, or whether this interface could be grown. Other faces, endings or oxygen contents can give very different values."], "substrate": {"formula": "CuAlS2", "space_group": "I-42d", "lattice_lengths_A": [5.277, 5.277, 10.446], "face": "(110)", "cells_in_the_ending": 1, "outer_planes_before_relaxing": "CuAlS₂, CuAlS₂ at 1.9 Å", "on_the_relaxed_bare_face": "each element's outermost atom lies at a depth of 0.0 Å for S, 0.9 Å for Cu and 0.9 Å for Al", "hse06_gap_eV": 3.14, "r2scan_rvv10_gap_without_spin_orbit_coupling_eV": 2.24, "spin_orbit_coupling_included": true, "bare_ionisation_energy_eV": 6.41, "bare_electron_affinity_eV": 3.27}, "film": {"formula": "Sr3P2O8", "space_group": "R-3m", "lattice_lengths_A": [5.363, 5.363, 19.742], "face": "(01-12)", "cells_in_the_ending": 1, "outer_planes_before_relaxing": "SrO, O at 0.4 Å, P at 1.1 Å, SrO₄ at 1.9 Å", "on_the_relaxed_bare_face": "each element's outermost atom lies at a depth of 0.0 Å for O, 0.5 Å for Sr and 1.1 Å for P", "note": "The lattice lengths are the unstrained crystal's, and the bare levels the strained film's.", "hse06_gap_eV": 7.53, "r2scan_rvv10_gap_without_spin_orbit_coupling_eV": 6.48, "spin_orbit_coupling_included": true, "bare_ionisation_energy_eV": 6.94, "bare_electron_affinity_eV": -0.59}, "fit": "2 cells of Sr₃P₂O₈(01-12) on 2 of CuAlS₂(110), with [01-1-1] along [1-10], in 78.0 Å² and 210 atoms; the film is strained by +2.6% and −2.6% in the plane and +0.2% along its normal", "values": {"valence_offset_eV": -2.85, "conduction_offset_eV": 1.55, "work_of_separation_J_per_m2": 1.18, "shortest_distance_across_A": 1.8, "interface_dipole_eV": -2.32, "alignment": "straddling (type I), with the lower conduction edge in CuAlS₂ and the higher valence edge in CuAlS₂"}, "standard_errors": {}, "definitions": {"valence_offset_eV": "The film's valence edge less the substrate's.", "conduction_offset_eV": "The film's conduction edge less the substrate's.", "work_of_separation_J_per_m2": "The energy to part the interface into two relaxed slabs, with the film still strained.", "shortest_distance_across_A": "The shortest distance between an atom of the substrate and one of the film.", "interface_dipole_eV": "How far joining raises the film's levels against the substrate's, from where a common vacuum level puts them."}, "search": ["the learned potential PET-MAD, with D3's dispersion, relaxed 32 placings, and has a work of separation of 1.25 J/m² for this one", "CuAlS₂ ends, before relaxing and in one cell of its face, in CuAlS₂, CuAlS₂ at 1.9 Å", "Sr₃P₂O₈ ends, before relaxing and in one cell of its face, in SrO, O at 0.4 Å, P at 1.1 Å, SrO₄ at 1.9 Å"], "other_endings": [], "bonding": "shortest distance across 1.80 Å (O–Al, the film's atom first); contacts within 1.17 times their covalent radii and 0.7 Å of both atoms' shortest: O–Al 2.6 per nm² at 1.80–1.81 Å, Sr–S 5.1 per nm² at 2.85–2.94 Å, Sr–Cu 1.3 per nm² at 3.10 Å", "structure": {"cell_A": [[4.338, 6.073, 0.0], [-8.5, 6.073, 0.0], [0.0, 0.0, 53.76]], "symbols": "S Cu Al S S Cu Al S S Cu Al S S Cu Al S S Cu Al S S Cu Al S S Cu Al S S Cu Al S S Cu Al S S Cu Al S S Cu Al S S Cu Al S S Cu Al S S Cu Al S S Cu Al S S Cu Al S S Cu Al S S Cu Al S S Cu Al S S Cu Al S O Sr O P O O Sr O O P O Sr O O Sr O P O O Sr O O P O Sr O O Sr O P O O Sr O O P O Sr O O Sr O P O O Sr O O P O Sr O O Sr O P O O Sr O O P O Sr O O Sr O P O O Sr O O P O Sr O O Sr O P O O Sr O O P O Sr O O Sr O P O O Sr O O P O Sr O O Sr O P O O Sr O O P O Sr O O Sr O P O O Sr O O P O Sr O", "substrate_atoms": 80, "positions_from_the_learned_potential_A": [[-1.0, 5.33, 7.14], [-5.64, 6.25, 8.05], [-3.41, 9.49, 8.06], [-5.28, 8.42, 7.51], [0.04, 2.18, 9.32], [-1.89, 5.83, 9.16], [2.13, 3.02, 9.34], [2.25, 5.28, 9.41], [-5.29, 8.34, 11.21], [-3.12, 9.09, 11.17], [-5.27, 6.08, 11.21], [-0.98, 5.32, 11.24], [2.21, 5.33, 13.05], [2.17, 3.04, 13.08], [-2.08, 6.07, 13.08], [0.01, 2.26, 13.1], [-1.03, 5.29, 14.92], [-5.29, 6.07, 14.94], [-3.12, 9.11, 14.94], [-5.25, 8.37, 14.97], [0.04, 2.3, 16.79], [-2.08, 6.07, 16.81], [2.17, 3.04, 16.81], [2.18, 5.29, 16.84], [-5.28, 8.33, 18.65], [-3.12, 9.11, 18.68], [-5.29, 6.07, 18.68], [-1.0, 5.33, 18.7], [2.2, 5.32, 20.53], [-6.26, 9.09, 20.62], [-2.07, 6.08, 20.56], [0.07, 2.26, 20.5], [-1.02, 5.34, 22.4], [-5.27, 6.13, 22.28], [-3.07, 9.06, 22.48], [-5.23, 8.4, 22.55], [-0.09, 2.27, 24.07], [3.95, 6.07, 23.73], [2.05, 2.92, 24.4], [2.04, 5.14, 24.45], [-7.42, 5.33, 7.14], [0.78, 6.25, 8.05], [-1.33, 3.42, 8.06], [-3.2, 2.35, 7.51], [-2.04, 8.26, 9.32], [-3.97, 11.91, 9.16], [0.05, 9.09, 9.34], [-4.16, 5.28, 9.41], [1.13, 8.34, 11.21], [-1.04, 3.02, 11.17], [1.15, 6.08, 11.21], [-7.4, 5.32, 11.24], [-4.21, 5.33, 13.05], [0.09, 9.11, 13.08], [4.34, 6.07, 13.08], [-2.07, 8.33, 13.1], [-3.11, 11.37, 14.92], [1.13, 6.07, 14.94], [-1.04, 3.04, 14.94], [-3.17, 2.3, 14.97], [-2.04, 8.37, 16.79], [4.34, 6.07, 16.81], [0.09, 9.11, 16.81], [-4.24, 5.29, 16.84], [1.14, 8.33, 18.65], [-1.04, 3.04, 18.68], [1.13, 6.07, 18.68], [-7.42, 5.33, 18.7], [-4.2, 5.31, 20.48], [0.07, 9.08, 20.55], [4.33, 6.06, 20.54], [-2.09, 8.33, 20.56], [-3.05, 11.33, 22.33], [1.22, 5.99, 22.51], [-1.05, 3.09, 22.26], [-3.14, 2.26, 22.41], [-1.83, 8.34, 24.24], [-2.23, 6.07, 24.21], [-4.08, 3.34, 24.15], [-4.4, 5.5, 24.25], [-8.26, 5.96, 46.62], [-5.72, 4.91, 46.16], [2.82, 4.17, 46.07], [-4.58, 11.15, 45.55], [0.58, 2.29, 44.7], [-5.79, 6.9, 44.74], [-3.37, 7.81, 44.54], [-3.44, 10.37, 44.8], [3.24, 6.0, 44.47], [-6.74, 7.78, 43.91], [-5.94, 8.94, 43.27], [-5.52, 4.94, 42.83], [-7.32, 6.88, 42.77], [-2.81, 8.79, 42.3], [-4.6, 10.75, 42.24], [-4.25, 6.76, 41.82], [-3.44, 7.9, 41.2], [-6.9, 5.2, 40.54], [-0.61, 0.7, 40.54], [-6.73, 7.78, 40.43], [1.94, 4.28, 40.31], [-4.35, 8.78, 40.32], [-1.52, 1.58, 39.66], [-0.72, 2.73, 39.03], [-4.52, 10.87, 38.69], [-2.06, 9.8, 38.56], [-6.11, 8.65, 38.08], [-3.66, 7.59, 37.95], [-7.55, 6.62, 37.61], [-6.74, 7.76, 36.98], [2.64, 5.07, 36.33], [-3.82, 9.68, 36.33], [-5.78, 4.61, 36.22], [-5.62, 7.18, 36.1], [0.85, 2.58, 36.11], [-4.74, 10.56, 35.44], [-3.93, 11.7, 34.82], [-3.57, 7.7, 34.48], [-5.37, 9.67, 34.35], [-5.17, 5.48, 33.87], [-6.96, 7.45, 33.74], [-2.27, 9.53, 33.4], [-5.8, 4.59, 32.77], [-4.92, 7.97, 32.12], [1.37, 3.47, 32.12], [-4.75, 10.55, 32.01], [-0.42, 0.97, 31.89], [-6.71, 5.48, 31.9], [0.46, 4.35, 31.24], [1.25, 5.51, 30.61], [-6.88, 7.58, 30.25], [-4.41, 6.48, 30.12], [-4.09, 11.44, 29.66], [-1.69, 10.33, 29.61], [-5.58, 9.4, 29.32], [-4.79, 10.51, 28.62], [0.43, 1.97, 27.71], [-6.08, 6.53, 27.84], [-3.67, 7.32, 27.83], [-3.69, 9.87, 27.77], [2.75, 5.33, 27.83], [-7.03, 7.27, 26.88], [-6.17, 8.29, 26.03], [-1.88, 10.45, 26.27], [-7.73, 6.27, 25.97], [-4.01, 2.93, 46.62], [-1.47, 1.87, 46.16], [-1.43, 7.21, 46.07], [-0.33, 8.12, 45.55], [-3.67, 5.32, 44.7], [-1.54, 3.86, 44.74], [0.88, 4.77, 44.54], [0.81, 7.33, 44.8], [-1.01, 9.04, 44.47], [-2.49, 4.75, 43.91], [-1.69, 5.91, 43.27], [-1.27, 1.9, 42.83], [-3.07, 3.84, 42.77], [1.44, 5.75, 42.3], [-0.35, 7.72, 42.24], [0.0, 3.73, 41.82], [0.81, 4.86, 41.2], [-2.65, 2.17, 40.54], [-4.86, 3.74, 40.54], [-2.48, 4.74, 40.43], [-2.31, 7.31, 40.31], [-0.1, 5.75, 40.32], [-5.77, 4.62, 39.66], [-4.97, 5.76, 39.03], [-0.27, 7.84, 38.69], [2.19, 6.77, 38.56], [-1.86, 5.62, 38.08], [0.59, 4.55, 37.95], [-3.3, 3.59, 37.61], [-2.49, 4.73, 36.98], [-1.61, 8.11, 36.33], [0.43, 6.64, 36.33], [-1.53, 1.57, 36.22], [-1.37, 4.14, 36.1], [-3.4, 5.61, 36.11], [-0.49, 7.52, 35.44], [0.32, 8.67, 34.82], [0.68, 4.67, 34.48], [-1.12, 6.63, 34.35], [-0.92, 2.45, 33.87], [-2.71, 4.42, 33.74], [1.98, 6.49, 33.4], [-1.55, 1.56, 32.77], [-0.67, 4.94, 32.12], [-2.88, 6.51, 32.12], [-0.5, 7.51, 32.01], [-4.67, 4.01, 31.89], [-2.46, 2.44, 31.9], [-3.8, 7.38, 31.24], [-2.97, 8.51, 30.59], [-2.62, 4.52, 30.28], [-0.19, 3.48, 30.12], [0.08, 8.37, 29.69], [2.53, 7.3, 29.61], [-1.37, 6.35, 29.08], [-0.52, 7.53, 28.53], [-3.97, 4.76, 27.6], [-1.98, 3.27, 27.88], [0.33, 4.5, 27.8], [0.65, 6.95, 27.73], [-1.44, 8.45, 27.72], [-2.77, 4.13, 26.87], [-1.84, 5.17, 26.26], [2.66, 7.23, 26.29], [-3.3, 3.11, 25.76]], "relaxed_positions_A": [[-1.0, 5.33, 7.14], [-5.64, 6.25, 8.05], [-3.41, 9.49, 8.06], [-5.28, 8.42, 7.51], [0.04, 2.18, 9.32], [-1.89, 5.83, 9.16], [2.13, 3.02, 9.34], [2.25, 5.28, 9.41], [-5.29, 8.34, 11.21], [-3.12, 9.09, 11.17], [-5.27, 6.08, 11.21], [-0.98, 5.32, 11.24], [2.21, 5.33, 13.05], [2.17, 3.04, 13.08], [-2.08, 6.07, 13.08], [0.01, 2.26, 13.1], [-1.03, 5.29, 14.92], [-5.29, 6.07, 14.94], [-3.12, 9.11, 14.94], [-5.25, 8.37, 14.97], [0.04, 2.3, 16.79], [-2.08, 6.07, 16.81], [2.17, 3.04, 16.81], [2.18, 5.29, 16.84], [-5.28, 8.33, 18.65], [-3.12, 9.11, 18.68], [-5.29, 6.07, 18.68], [-1.0, 5.33, 18.7], [2.2, 5.34, 20.53], [-6.28, 9.11, 20.6], [-2.08, 6.08, 20.55], [0.06, 2.26, 20.51], [-1.01, 5.34, 22.4], [-5.31, 6.12, 22.32], [-3.09, 9.06, 22.48], [-5.25, 8.39, 22.55], [-0.1, 2.25, 24.09], [3.83, 6.06, 23.67], [2.04, 2.9, 24.41], [1.98, 5.12, 24.49], [-7.42, 5.33, 7.14], [0.78, 6.25, 8.05], [-1.33, 3.42, 8.06], [-3.2, 2.35, 7.51], [-2.04, 8.26, 9.32], [-3.97, 11.91, 9.16], [0.05, 9.09, 9.34], [-4.16, 5.28, 9.41], [1.13, 8.34, 11.21], [-1.04, 3.02, 11.17], [1.15, 6.08, 11.21], [-7.4, 5.32, 11.24], [-4.21, 5.33, 13.05], [0.09, 9.11, 13.08], [4.34, 6.07, 13.08], [-2.07, 8.33, 13.1], [-3.11, 11.37, 14.92], [1.13, 6.07, 14.94], [-1.04, 3.04, 14.94], [-3.17, 2.3, 14.97], [-2.04, 8.37, 16.79], [4.34, 6.07, 16.81], [0.09, 9.11, 16.81], [-4.24, 5.29, 16.84], [1.14, 8.33, 18.65], [-1.04, 3.04, 18.68], [1.13, 6.07, 18.68], [-7.42, 5.33, 18.7], [-4.21, 5.32, 20.51], [0.07, 9.09, 20.55], [4.33, 6.07, 20.53], [-2.09, 8.33, 20.57], [-3.09, 11.33, 22.35], [1.24, 6.01, 22.52], [-1.05, 3.1, 22.28], [-3.15, 2.28, 22.43], [-1.85, 8.36, 24.26], [-2.25, 6.1, 24.15], [-4.08, 3.35, 24.17], [-4.41, 5.52, 24.31], [-8.25, 5.97, 46.64], [-5.71, 4.91, 46.17], [2.83, 4.17, 46.09], [-4.57, 11.15, 45.57], [0.59, 2.29, 44.72], [-5.78, 6.9, 44.76], [-3.36, 7.81, 44.56], [-3.43, 10.37, 44.82], [3.25, 6.0, 44.48], [-6.73, 7.79, 43.92], [-5.93, 8.94, 43.29], [-5.51, 4.94, 42.85], [-7.31, 6.88, 42.79], [-2.8, 8.79, 42.31], [-4.59, 10.75, 42.25], [-4.24, 6.76, 41.84], [-3.43, 7.9, 41.21], [-6.89, 5.21, 40.55], [-0.6, 0.71, 40.55], [-6.72, 7.78, 40.44], [1.95, 4.28, 40.33], [-4.34, 8.78, 40.33], [-1.51, 1.59, 39.67], [-0.71, 2.73, 39.04], [-4.51, 10.87, 38.71], [-2.05, 9.81, 38.57], [-6.1, 8.65, 38.1], [-3.65, 7.59, 37.97], [-7.54, 6.62, 37.63], [-6.73, 7.77, 37.0], [2.65, 5.07, 36.34], [-3.82, 9.68, 36.34], [-5.77, 4.61, 36.23], [-5.61, 7.18, 36.12], [0.86, 2.58, 36.12], [-4.73, 10.56, 35.46], [-3.92, 11.7, 34.83], [-3.56, 7.7, 34.5], [-5.36, 9.67, 34.36], [-5.16, 5.48, 33.89], [-6.95, 7.45, 33.76], [-2.26, 9.53, 33.42], [-5.79, 4.6, 32.79], [-4.91, 7.98, 32.13], [1.38, 3.48, 32.13], [-4.74, 10.55, 32.02], [-0.41, 0.97, 31.91], [-6.7, 5.48, 31.91], [0.47, 4.36, 31.25], [1.27, 5.53, 30.66], [-6.86, 7.59, 30.24], [-4.37, 6.52, 30.11], [-4.06, 11.46, 29.68], [-1.68, 10.33, 29.61], [-5.58, 9.44, 29.42], [-4.79, 10.51, 28.67], [0.45, 1.97, 27.76], [-6.06, 6.53, 27.86], [-3.63, 7.25, 27.74], [-3.7, 9.83, 27.82], [2.75, 5.32, 27.87], [-7.02, 7.27, 26.91], [-6.16, 8.27, 26.04], [-1.91, 10.44, 26.29], [-7.74, 6.27, 26.02], [-4.0, 2.93, 46.64], [-1.46, 1.87, 46.17], [-1.42, 7.21, 46.09], [-0.32, 8.12, 45.57], [-3.66, 5.32, 44.72], [-1.53, 3.86, 44.76], [0.89, 4.77, 44.56], [0.82, 7.33, 44.82], [-1.0, 9.04, 44.48], [-2.48, 4.75, 43.92], [-1.68, 5.91, 43.29], [-1.26, 1.9, 42.85], [-3.06, 3.85, 42.79], [1.45, 5.76, 42.31], [-0.34, 7.72, 42.25], [0.01, 3.73, 41.84], [0.82, 4.86, 41.21], [-2.64, 2.17, 40.55], [-4.85, 3.74, 40.55], [-2.47, 4.74, 40.44], [-2.3, 7.31, 40.33], [-0.09, 5.75, 40.33], [-5.76, 4.62, 39.67], [-4.96, 5.77, 39.04], [-0.26, 7.84, 38.71], [2.2, 6.77, 38.57], [-1.85, 5.62, 38.1], [0.6, 4.55, 37.97], [-3.29, 3.59, 37.63], [-2.48, 4.73, 37.0], [-1.6, 8.11, 36.34], [0.43, 6.64, 36.34], [-1.52, 1.57, 36.23], [-1.36, 4.14, 36.12], [-3.39, 5.61, 36.12], [-0.48, 7.53, 35.46], [0.33, 8.67, 34.83], [0.69, 4.67, 34.5], [-1.11, 6.64, 34.36], [-0.91, 2.45, 33.89], [-2.7, 4.42, 33.76], [1.99, 6.49, 33.42], [-1.54, 1.56, 32.79], [-0.66, 4.94, 32.13], [-2.87, 6.51, 32.13], [-0.49, 7.51, 32.02], [-4.66, 4.01, 31.91], [-2.45, 2.45, 31.91], [-3.78, 7.4, 31.25], [-2.94, 8.54, 30.66], [-2.61, 4.53, 30.29], [-0.17, 3.5, 30.13], [0.09, 8.38, 29.72], [2.55, 7.3, 29.62], [-1.35, 6.35, 29.12], [-0.51, 7.52, 28.57], [-4.0, 4.7, 27.67], [-1.98, 3.25, 27.91], [0.32, 4.5, 27.8], [0.65, 6.95, 27.76], [-1.44, 8.44, 27.75], [-2.79, 4.11, 26.91], [-1.89, 5.19, 26.35], [2.66, 7.21, 26.3], [-3.29, 3.11, 25.78]], "largest_force_eV_per_A": 0.074}, "run_times": ["structure search with the learned potential PET-MAD and D3 (210 atoms): 689 s on 16 vCPUs (AMD EPYC).", "r²SCAN+rVV10 potentials and edges of a bulk crystal in our DFT code, 2 runs (8 to 13 atoms): 6 s each on 16 vCPUs (AMD EPYC).", "HSE06 band edges of a bulk crystal in our DFT code, 2 runs (8 to 13 atoms): 11 to 15 s each on 16 vCPUs (AMD EPYC).", "r²SCAN+rVV10 relaxation of a slab in our DFT code, 3 runs (80 to 210 atoms): 72 to 1,541 s each on 16 vCPUs (AMD EPYC, Intel Xeon).", "r²SCAN+rVV10 single point of a slab in our DFT code, 3 runs (80 to 210 atoms): 32 to 271 s each on 16 vCPUs (AMD EPYC, Intel Xeon)."]}